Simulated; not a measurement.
{"material": "amorphous Ge₃₀As₁₆S₅₄", "family": "chalcogenide glasses", "design": {"Ge": 30, "As": 16, "Sb": 0, "Si": 0, "Ga": 0, "chalcogens": {"S": 100}}, "nominal_atomic_percent": {"Ge": 30, "As": 16, "S": 54.0}, "method": "One small cell of this glass, which a learned potential quenched from the melt. r²SCAN-D3 in the DFT code relaxed the atoms without spin, in a cell whose volume the potential had set, and HSE06 was run on the result. A gap lies between a cell's highest filled and lowest empty levels at Γ. The gap without tail states leaves about four orbitals per hundred atoms out of each band. The formation energy is from the elements' crystals, with no correction. The quench is many orders of magnitude faster than any real melt's, and the glass has no hydrogen or pores, so a deposited film may be denser or lighter. This composition may crystallise or unmix when it is really melted. In tests r²SCAN-D3 lowered the potential's resting cells by 20 to 75 meV/atom, so the potential's structures are approximate.", "check_against_measurements": "None of these values has been checked against measurements.", "atoms_in_the_cell": {"As": 14, "Ge": 24, "S": 44}, "shows_crystalline_order": false, "formation_energy_ev_per_atom": -0.183, "r2scan_gap_ev": 0.913, "r2scan_gap_without_tail_states_ev": 1.844, "hse06_gap_ev": 1.359, "hse06_gap_without_tail_states_ev": 2.361, "relaxation": {"converged": true, "steps": 10, "energy_change_ev": -1.303, "largest_force_left_ev_per_angstrom": 0.044}, "structure_from_the_learned_potential": {"cubic_cell_side_angstrom": 13.024, "positions_angstrom": {"As": [[6.28, 10.897, 2.986], [5.218, 1.812, 12.015], [0.061, 5.304, 2.185], [3.642, 3.505, 10.925], [9.563, 4.247, 8.481], [6.582, 12.882, 6.423], [8.324, 10.008, 11.164], [10.443, 9.277, 10.02], [2.541, 5.267, 2.752], [4.636, 0.353, 10.059], [9.783, 3.42, 11.5], [6.85, 7.912, 11.369], [10.755, 5.438, 12.591], [4.309, 2.474, 8.732]], "Ge": [[8.688, 11.478, 5.699], [2.287, 7.974, 7.646], [0.835, 8.689, 0.928], [10.286, 6.841, 10.601], [0.704, 12.32, 4.091], [8.151, 7.544, 7.756], [1.662, 1.48, 0.155], [3.438, 6.923, 12.58], [10.456, 2.045, 3.91], [2.398, 12.093, 10.563], [2.111, 11.402, 7.057], [6.746, 12.574, 8.895], [0.779, 3.103, 4.816], [2.855, 5.173, 6.701], [9.442, 1.113, 7.583], [10.56, 11.055, 2.965], [0.855, 8.902, 10.642], [3.189, 12.909, 3.938], [6.22, 5.121, 7.329], [3.501, 10.558, 1.308], [9.438, 2.282, 0.624], [10.26, 12.982, 11.22], [8.928, 8.557, 3.115], [8.77, 5.654, 1.006]], "S": [[6.817, 8.852, 3.817], [0.301, 8.537, 8.506], [3.935, 0.886, 0.53], [11.478, 2.036, 11.138], [6.216, 3.682, 9.058], [0.523, 10.69, 5.646], [1.006, 12.274, 8.809], [12.697, 7.469, 2.515], [0.997, 7.066, 12.012], [11.185, 5.742, 8.834], [7.217, 10.397, 9.203], [8.792, 0.256, 0.056], [3.085, 8.154, 1.602], [1.06, 12.444, 12.307], [3.27, 4.847, 0.683], [3.614, 9.772, 7.47], [5.875, 7.288, 7.665], [8.446, 0.932, 9.654], [7.738, 1.763, 6.258], [4.772, 4.41, 5.781], [12.578, 11.649, 2.246], [12.365, 4.731, 4.256], [11.338, 2.144, 1.762], [10.913, 2.771, 7.445], [10.351, 12.184, 7.135], [12.608, 1.139, 4.982], [2.443, 3.023, 3.335], [10.413, 9.487, 4.599], [2.07, 6.991, 5.641], [5.806, 10.445, 0.871], [12.036, 9.977, 11.452], [8.076, 6.403, 10.113], [4.081, 10.673, 3.714], [1.658, 2.564, 11.07], [9.32, 12.769, 3.71], [7.127, 7.079, 0.432], [7.861, 3.623, 1.477], [1.414, 3.479, 6.926], [8.409, 5.295, 6.611], [3.016, 6.146, 8.739], [9.357, 6.366, 3.059], [2.868, 9.881, 10.892], [9.507, 9.85, 1.376], [3.298, 0.086, 6.251]]}}, "structure_relaxed_by_dft": {"cubic_cell_side_angstrom": 13.024, "positions_angstrom": {"As": [[6.374, 10.866, 2.708], [5.205, 1.914, 12.032], [0.161, 5.104, 2.061], [3.653, 3.657, 11.072], [9.483, 4.194, 8.696], [6.769, 12.622, 6.425], [8.426, 10.081, 11.261], [10.466, 9.201, 10.067], [2.542, 5.29, 2.823], [4.577, 0.5, 10.016], [9.923, 3.364, 11.513], [6.882, 8.054, 11.447], [10.867, 5.389, 12.631], [4.144, 2.74, 8.827]], "Ge": [[8.858, 11.093, 6.164], [2.256, 8.062, 7.548], [0.79, 8.567, 0.767], [10.199, 6.81, 10.693], [0.917, 12.361, 3.917], [8.218, 7.517, 7.611], [1.592, 1.565, 0.221], [3.637, 6.927, 12.722], [10.465, 1.942, 4.012], [2.37, 12.11, 10.446], [2.066, 11.501, 6.935], [6.669, 12.504, 8.899], [0.764, 3.147, 4.787], [2.756, 5.289, 6.617], [9.421, 1.048, 7.747], [10.682, 10.934, 3.102], [0.885, 8.902, 10.601], [3.497, 0.001, 3.833], [6.126, 5.2, 7.234], [3.464, 10.516, 1.233], [9.26, 2.327, 0.61], [10.049, 12.904, 11.373], [9.008, 8.489, 3.082], [8.745, 5.658, 0.932]], "S": [[6.918, 8.895, 3.784], [0.289, 8.575, 8.471], [3.967, 1.17, 0.617], [11.447, 1.764, 11.244], [6.157, 3.791, 8.995], [0.519, 10.796, 5.505], [0.987, 12.306, 8.723], [12.525, 7.245, 2.103], [1.174, 7.033, 11.819], [11.083, 5.754, 8.88], [7.214, 10.351, 9.338], [8.557, 0.309, 0.109], [3.02, 8.144, 1.635], [1.131, 12.531, 12.183], [3.408, 4.874, 0.787], [3.56, 9.868, 7.345], [5.929, 7.381, 7.548], [8.253, 0.923, 9.724], [7.793, 1.583, 6.331], [4.661, 4.465, 5.723], [12.606, 11.603, 2.238], [12.342, 4.707, 4.17], [11.119, 2.118, 1.809], [10.892, 2.73, 7.803], [10.434, 12.169, 7.494], [12.68, 1.173, 4.904], [2.456, 3.028, 3.383], [10.692, 9.136, 4.441], [1.965, 7.098, 5.557], [5.734, 10.331, 0.615], [12.075, 9.895, 11.505], [7.999, 6.526, 10.158], [4.234, 10.693, 3.641], [1.701, 2.653, 11.171], [9.458, 12.492, 4.099], [7.166, 7.2, 0.507], [7.677, 3.714, 1.362], [1.316, 3.611, 6.906], [8.302, 5.284, 6.611], [3.032, 6.234, 8.628], [9.244, 6.285, 3.028], [2.885, 9.909, 10.827], [9.491, 9.928, 1.439], [3.223, 0.176, 6.142]]}}, "run_times": ["a learned potential's quench at 0.5 K/ps in LAMMPS, 4 melts to a run, 4 runs (400 atoms): 7,191 to 7,351 s each on 4 vCPUs (AMD EPYC).", "a learned potential's quench of 6 small cells in LAMMPS (79 atoms): 273 s on 4 vCPUs (AMD EPYC).", "r²SCAN-D3 relaxation, 6 runs (76 to 82 atoms): 50 to 278 s each on 16 vCPUs (AMD EPYC, Intel Xeon).", "r²SCAN-D3 single point, 6 runs (76 to 82 atoms): 6 to 24 s each on 16 vCPUs (AMD EPYC, Intel Xeon).", "HSE06 single point, 6 runs (76 to 82 atoms): 15 to 51 s each on 16 vCPUs (AMD EPYC)."]}